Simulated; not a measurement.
{"formula": "LuBiO3", "space_group": "C2/c", "property": "effective masses", "method": {"name": "r²SCAN without spin–orbit coupling or phonons, as the bare bands' conductivity masses, averaged over each edge's carriers at 300 K", "program": "The DFT code and BoltzTraP2 26.3.1"}, "notes": ["A carrier's mass is the harmonic mean over directions.", "The distance to the next band is the least at one k-point, among the states within 0.1 eV of the edge.", "Spin–orbit coupling on its heavy atoms can change the masses markedly.", "r²SCAN puts lutetium's filled 4f level too high, so it may form the valence top here or mix into it, where a real crystal's doesn't.", "Coordinates of k are in the reciprocal axes of the conventional cell.", "The remaining notes are on the crystal's structure and ground state.", "With spin–orbit coupling a gap in r²SCAN is usually too narrow, so it needn't be nearer the real one than the gap without."], "caution": "Some of these results are doubtful; see the notes after them.", "structure": {"cell": {"a": 10.25, "b": 6.095, "c": 10.459, "beta": 108.45}, "sites": [["Lu", "4c", 0.25, 0.25, 0], ["Lu", "4e", 0, 0.2495, 0.25], ["Bi", "8f", 0.1362, 0.169, 0.6346], ["O", "8f", 0.0774, 0.1712, 0.0792], ["O", "8f", 0.1489, 0.0357, 0.8274], ["O", "8f", 0.1673, 0.4591, 0.368]], "relaxed_in": "r²SCAN", "starting_structure": "a guess, made by putting other elements into another crystal's structure, and relaxing or resizing it with learned potentials"}, "values": {"electron_mass_mₑ": 0.64, "electron_masses_by_direction_mₑ": {"at 8° from [10−1]": 0.45, "along b": 0.71, "at 7° from [101]": 0.93}, "electron_density_of_states_mass_mₑ": 0.65, "effective_density_of_conduction_states_at_300_K_per_cm3": 1.3e+19, "conduction_bottom_at": "zone-boundary point k = (1, 0, 0)", "distance_to_the_next_conduction_band_eV": 0.57, "hole_mass_mₑ": 5.1, "hole_masses_by_direction_mₑ": {"at 14° from the normal to the bc plane": 3.0, "at 14° from c": 6.5, "along b": 9.6}, "hole_density_of_states_mass_mₑ": 14, "effective_density_of_valence_states_at_300_K_per_cm3": 1.4e+21, "valence_top_at": "near k = (0.65, 0.14, −0.44)", "distance_to_the_next_valence_band_eV": 0.0}, "ground_state": {"method": "r²SCAN", "program": "dft", "energy_above_hull_meV_per_atom": 31, "magnetic_order": "none"}, "notes_on_the_results": {"notes": ["HSE06 puts the valence top at zone-boundary point k = (0.5, 0.5, −0.5), so the holes' masses may differ from these.", "A check of the slopes at some points suggests that the interpolation makes the holes about 13% too heavy.", "The remaining notes are on the crystal's structure and ground state.", "Without spin–orbit coupling, a wide gap in r²SCAN of an oxide of Bi is typically within about 10% of the measured edge of absorption."], "on_the_method": {"known_error": "We have no test on bands as narrow as its holes', whose masses depend strongly on the functional, and whose real carriers often hop as small polarons."}}, "run_times": {"this_property": ["r²SCAN single point with band energies, 5 runs (20 atoms, 32 k-points): from 10 s (bands at 60 k-points) to 45 s (bands at 320 k-points) on 16 vCPUs, summing to 3.0 min.", "r²SCAN single point with band energies, 2 runs (20 atoms, 32 k-points): 10 s (bands at 7 k-points) and 10 s (bands at 1 k-point) on 4 vCPUs (AMD EPYC).", "BoltzTraP2, band interpolation and Boltzmann transport (20 atoms, 9 bands, 578 irreducible k-points): 40 s on 4 vCPUs (AMD EPYC).", "Together these used 52 vCPU-minutes."]}}